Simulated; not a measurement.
{"material": "amorphous Si₁₉Ge₆Te₄₀.₅Se₃₄.₅", "family": "chalcogenide glasses", "design": {"Ge": 6, "As": 0, "Sb": 0, "Si": 19, "Ga": 0, "chalcogens": {"Te": 54, "Se": 46}}, "nominal_atomic_percent": {"Si": 19, "Ge": 6, "Te": 40.5, "Se": 34.5}, "method": "One small cell of this glass, which a learned potential quenched from the melt. r²SCAN-D3 in the DFT code relaxed the atoms without spin, in a cell whose volume the potential had set, and HSE06 was run on the result. A gap lies between a cell's highest filled and lowest empty levels at Γ. The gap without tail states leaves about four orbitals per hundred atoms out of each band. The formation energy is from the elements' crystals, with no correction. The quench is many orders of magnitude faster than any real melt's, and the glass has no hydrogen or pores, so a deposited film may be denser or lighter. This composition may crystallise or unmix when it is really melted. In tests r²SCAN-D3 lowered the potential's resting cells by 20 to 75 meV/atom, so the potential's structures are approximate.", "check_against_measurements": "None of these values has been checked against measurements.", "atoms_in_the_cell": {"Ge": 5, "Se": 28, "Si": 15, "Te": 33}, "shows_crystalline_order": false, "formation_energy_ev_per_atom": -0.154, "r2scan_gap_ev": 0.855, "r2scan_gap_without_tail_states_ev": 1.497, "hse06_gap_ev": 1.228, "hse06_gap_without_tail_states_ev": 1.963, "relaxation": {"converged": true, "steps": 20, "energy_change_ev": -2.106, "largest_force_left_ev_per_angstrom": 0.056}, "structure_from_the_learned_potential": {"cubic_cell_side_angstrom": 14.186, "positions_angstrom": {"Ge": [[3.691, 0.56, 13.571], [9.995, 13.368, 1.494], [7.867, 4.843, 1.362], [0.48, 9.828, 1.496], [4.481, 4.76, 4.131]], "Se": [[0.893, 6.611, 1.771], [4.464, 1.415, 9.878], [13.324, 10.662, 3.372], [6.568, 5.255, 13.608], [9.818, 10.986, 1.717], [12.323, 13.63, 1.069], [12.546, 7.93, 10.627], [9.294, 7.909, 8.749], [3.606, 0.576, 1.798], [4.309, 12.688, 12.501], [8.778, 2.79, 11.461], [4.448, 6.78, 2.771], [13.059, 5.236, 13.355], [6.993, 10.414, 4.293], [11.941, 1.7, 12.522], [12.736, 8.956, 0.2], [6.298, 12.5, 1.57], [4.188, 12.311, 8.725], [11.25, 1.062, 8.974], [8.763, 14.172, 13.83], [7.956, 11.208, 7.817], [1.141, 4.66, 4.602], [6.236, 3.383, 2.493], [7.357, 13.432, 10.618], [0.639, 14.167, 3.63], [3.031, 4.065, 0.403], [11.871, 4.458, 9.842], [5.657, 1.849, 13.199]], "Si": [[9.823, 9.878, 7.706], [10.904, 2.554, 10.684], [5.073, 13.471, 10.488], [11.837, 5.952, 11.579], [3.356, 0.219, 8.292], [9.811, 1.96, 13.341], [7.593, 10.707, 2.104], [5.571, 12.132, 3.716], [14.09, 7.211, 13.945], [7.786, 11.242, 10.106], [13.002, 12.899, 3.125], [5.283, 3.638, 0.366], [3.06, 6.272, 1.066], [10.294, 8.434, 10.73], [2.172, 13.065, 2.306]], "Te": [[1.502, 1.533, 12.602], [8.442, 4.867, 5.631], [11.319, 13.343, 4.982], [11.534, 5.695, 3.598], [0.784, 13.547, 11.061], [10.098, 9.194, 5.3], [12.148, 7.429, 5.688], [13.471, 11.38, 6.568], [6.177, 9.577, 11.132], [3.777, 7.974, 13.522], [13.06, 3.5, 4.242], [6.165, 6.478, 5.776], [7.069, 8.696, 0.692], [6.113, 14.062, 5.283], [11.743, 11.187, 8.722], [10.083, 3.494, 1.146], [9.861, 10.785, 11.53], [9.152, 1.165, 7.489], [1.092, 6.199, 8.284], [8.491, 7.116, 2.465], [1.471, 7.839, 12.032], [1.756, 3.877, 6.957], [0.847, 0.411, 8.518], [5.528, 6.246, 8.49], [3.692, 1.03, 5.91], [9.551, 6.676, 12.361], [4.715, 8.852, 8.896], [9.32, 0.49, 3.616], [1.281, 12.015, 0.206], [1.744, 7.936, 6.262], [3.181, 11.303, 3.839], [1.475, 10.169, 7.807], [8.024, 3.603, 8.051]]}}, "structure_relaxed_by_dft": {"cubic_cell_side_angstrom": 14.186, "positions_angstrom": {"Ge": [[3.634, 0.621, 13.324], [9.85, 13.541, 1.579], [7.918, 4.82, 1.376], [0.698, 9.775, 1.496], [4.398, 4.779, 4.44]], "Se": [[0.712, 6.39, 1.753], [4.612, 1.369, 9.633], [13.181, 10.811, 3.083], [6.524, 5.33, 13.693], [9.752, 11.149, 1.556], [12.118, 13.895, 1.07], [12.571, 7.836, 10.526], [9.286, 7.857, 8.713], [3.692, 0.495, 1.531], [4.224, 12.742, 12.292], [8.722, 2.84, 11.427], [4.058, 6.886, 3.263], [13.185, 5.092, 13.144], [7.0, 10.587, 4.27], [11.826, 1.607, 12.471], [13.039, 8.933, 14.146], [6.196, 12.382, 1.358], [4.454, 12.244, 8.586], [11.051, 1.042, 8.861], [8.513, 0.285, 14.028], [7.973, 11.171, 7.77], [0.857, 3.188, 5.211], [6.371, 3.307, 2.428], [7.495, 13.338, 10.644], [0.624, 0.104, 3.384], [3.049, 4.109, 0.753], [11.854, 4.371, 9.781], [5.482, 2.105, 12.995]], "Si": [[9.826, 9.815, 7.658], [10.836, 2.508, 10.617], [5.231, 13.472, 10.37], [11.846, 5.892, 11.508], [3.47, 0.076, 8.111], [9.755, 2.059, 13.335], [7.586, 10.725, 2.049], [5.551, 12.234, 3.566], [0.009, 7.049, 13.835], [7.824, 11.148, 10.059], [12.951, 13.033, 3.015], [5.255, 3.677, 0.427], [2.956, 6.321, 1.366], [10.322, 8.332, 10.683], [2.113, 13.104, 2.086]], "Te": [[1.408, 1.67, 12.42], [8.747, 5.357, 5.49], [11.439, 13.479, 5.06], [11.724, 5.348, 4.597], [0.597, 13.71, 10.98], [10.179, 9.332, 5.208], [12.508, 7.944, 5.622], [13.255, 11.021, 6.279], [6.202, 9.489, 11.085], [3.619, 8.165, 13.954], [12.749, 3.298, 6.153], [6.008, 6.516, 5.885], [7.01, 8.582, 0.847], [6.114, 0.14, 4.949], [11.784, 11.093, 8.667], [10.245, 3.85, 0.864], [9.916, 10.725, 11.447], [8.759, 1.264, 7.715], [0.862, 6.154, 8.067], [8.484, 7.04, 2.636], [1.869, 7.137, 12.121], [2.475, 4.231, 7.06], [0.962, 0.189, 8.327], [5.443, 6.041, 8.554], [3.562, 0.86, 5.716], [9.596, 6.632, 12.347], [4.567, 8.601, 9.045], [9.32, 0.569, 3.792], [1.211, 12.029, 0.06], [2.039, 8.128, 6.459], [3.193, 11.421, 3.711], [1.47, 10.534, 7.598], [8.37, 3.915, 7.867]]}}, "run_times": ["a learned potential's quench at 0.5 K/ps in LAMMPS, 4 melts to a run, 4 runs (400 atoms): 6,054 to 11,433 s each on 4 vCPUs (AMD EPYC).", "a learned potential's quench of 6 small cells in LAMMPS (79 atoms): 412 s on 4 vCPUs (AMD EPYC).", "r²SCAN-D3 relaxation, 6 runs (79 to 81 atoms): 127 to 651 s each on 16 vCPUs (AMD EPYC, Intel Xeon).", "r²SCAN-D3 single point, 6 runs (79 to 81 atoms): 8 to 21 s each on 16 vCPUs (AMD EPYC).", "HSE06 single point, 6 runs (79 to 81 atoms): 40 to 56 s each on 16 vCPUs (AMD EPYC)."]}